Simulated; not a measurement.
{"property": "energy of slip along a plane", "host": "Ir", "host_structure": "fcc", "slip": "slip by 1/2[1 -1 0] on (1 1 1)", "series": ["The slip by 1/2[1 -1 0] on (1 1 1) in fcc crystals", "Slip in fcc Ir"], "definition": "It's the generalised stacking-fault energy: the excess over the perfect crystal, for each unit of area, as the crystal above a plane slips on that below. Its highest value is the unstable fault energy, and isn't a dislocation's Peierls barrier. On the straight path the atoms and the cell relax only along the normal. Its second half mirrors its first. On the free path they also relax sideways, at right angles to the vector. No atom relaxes along the vector, and the plane keeps its smallest cell, so a lower route may exist.", "method": "r²SCAN, with plane waves and PAW, in a leaning periodic cell of 10 atoms with no vacuum, and one slip plane in its 22 Å. The learned potential PET-MAD mapped 121 shifts, up to 0.9 Å to either side of the straight path. Its lowest route gave the free path's starts. The plane waves faded out smoothly about a cutoff of 570 eV, with Gaussian smearing of 0.2 eV, and energies are taken to zero width. It was relaxed on 17×17×2 k-points, and its energy is on 32×32×4. The DFT code's search for lower electronic states ran on each final structure, and included magnetic ones. PBEsol, RPBE and LDA repeated the highest points as single points on r²SCAN's structures, at 330, 330 and 330 eV. The structures were scaled by 0.996 for PBEsol, 1.011 for RPBE and 0.991 for LDA, which brings the pure host to that functional's own volume. There is no spin–orbit coupling, and no vibration or temperature. Neighbours are listed out to 3.32 Å, or to 1.22 times the nearest one's distance if that is more.", "known_errors": "The energy of slip hasn't been checked against measurements. Cells half as long again moved six curves' tops by 0.3% on average. A search on a wider grid, with about four times the points, found no lower unbroken path for any of 20 curves drawn at random.", "geometry_r2SCAN": {"vector_in_the_printed_cells_ang": [1.36, -2.355, 0.0], "its_length_ang": 2.719, "gap_between_the_atomic_planes_ang": 2.22}, "straight_path": {"highest_energy_mJ_per_m2": {"r2SCAN": 1280, "PBEsol": 1329, "RPBE": 1149, "LDA": 1357}, "agreement": "The methods agree on the sign. They span 208, or 16% of their mean size.", "its_share_of_the_vector": 0.5, "steepest_slope_r2SCAN_GPa": 18.12, "curve_r2SCAN": {"share_of_the_vector": [0.1, 0.2, 0.3, 0.4, 0.5], "energy_mJ_per_m2": [244, 719, 1073, 1238, 1280], "restoring_stress_GPa": [15.86, 16.46, 9.17, 3.32, 0.0], "expansion_along_the_normal_ang": [0.02, 0.08, 0.14, 0.18, 0.19], "shortest_distance_across_the_plane_ang": ["Ir–Ir 2.62", "Ir–Ir 2.60", "Ir–Ir 2.60", "Ir–Ir 2.60", "Ir–Ir 2.59"]}, "at_the_highest_point_r2SCAN": {"on_the_coarser_mesh_mJ_per_m2": 1311, "nearest_inequivalent_atoms": [{"element": "Ir", "height_ang": -3.43, "neighbours_ang": "3 Ir at 2.693, 9 Ir at 2.719", "bader_charge_e": 0.03}, {"element": "Ir", "height_ang": -1.24, "neighbours_ang": "1 Ir at 2.595, 3 Ir at 2.693, 6 Ir at 2.719, 2 Ir at 3.229", "bader_charge_e": -0.02}], "cell_ang": [[2.719, 0.0, 0.0], [1.359, 2.355, 0.0], [-0.68, -0.392, 22.393]], "atoms_ang": ["Ir 1.359 0.785 1.091", "Ir 2.719 1.570 3.312", "Ir 0.000 0.000 5.532", "Ir 1.359 0.785 7.753", "Ir 2.719 1.570 9.941", "Ir 2.039 1.177 12.414", "Ir 3.399 1.962 14.603", "Ir 0.680 0.392 16.823", "Ir 2.039 1.177 19.043", "Ir 3.399 1.962 21.264"]}}, "free_path": {"highest_energy_mJ_per_m2": {"r2SCAN": 724, "PBEsol": 720, "RPBE": 634, "LDA": 740}, "agreement": "The methods agree on the sign. They span 106, or 15% of their mean size.", "its_share_of_the_vector": 0.3, "curve_r2SCAN": {"share_of_the_vector": [0.1, 0.2, 0.3, 0.4, 0.5, 0.6, 0.7, 0.8, 0.9], "energy_mJ_per_m2": [232, 596, 724, 581, 437, 581, 724, 596, 232], "restoring_stress_GPa": [14.23, 10.05, -1.09, -8.17, 0.0, 8.17, 1.09, -10.05, -14.24], "expansion_along_the_normal_ang": [0.02, 0.06, 0.07, 0.03, 0.01, 0.03, 0.07, 0.06, 0.02], "move_to_the_side_ang": [-0.05, -0.2, -0.44, -0.68, -0.78, -0.68, -0.44, -0.2, -0.05], "shortest_distance_across_the_plane_ang": ["Ir–Ir 2.64", "Ir–Ir 2.66", "Ir–Ir 2.69", "Ir–Ir 2.67", "Ir–Ir 2.74", "Ir–Ir 2.67", "Ir–Ir 2.69", "Ir–Ir 2.66", "Ir–Ir 2.64"]}, "at_the_highest_point_r2SCAN": {"on_the_coarser_mesh_mJ_per_m2": 768, "nearest_inequivalent_atoms": [{"element": "Ir", "height_ang": -3.37, "neighbours_ang": "2 Ir at 2.700, 9 Ir at 2.718, 1 Ir at 2.724", "bader_charge_e": 0.02}, {"element": "Ir", "height_ang": -1.16, "neighbours_ang": "1 Ir at 2.687, 3 Ir at 2.701, 6 Ir at 2.719, 1 Ir at 2.724, 1 Ir at 3.190", "bader_charge_e": -0.02}, {"element": "Ir", "height_ang": 1.16, "neighbours_ang": "1 Ir at 2.687, 3 Ir at 2.700, 7 Ir at 2.720, 1 Ir at 3.190", "bader_charge_e": -0.02}, {"element": "Ir", "height_ang": 3.37, "neighbours_ang": "2 Ir at 2.699, 9 Ir at 2.718, 1 Ir at 2.723", "bader_charge_e": 0.02}], "cell_ang": [[2.719, 0.0, 0.0], [1.359, 2.355, 0.0], [1.385, -0.142, 22.266]], "atoms_ang": ["Ir 1.295 0.748 1.071", "Ir 2.655 1.533 3.292", "Ir 2.650 -0.040 5.512", "Ir 1.290 0.745 7.729", "Ir 2.674 1.544 9.935", "Ir 4.018 1.378 12.255", "Ir 2.683 2.177 14.460", "Ir 2.682 0.606 16.676", "Ir 4.037 1.389 18.897", "Ir 2.679 2.174 21.118"]}}, "perfect_crystal_r2SCAN": {"space_group": "Fm-3m (225)", "unstrained_cell_to_which_the_indices_refer": {"a_ang": 3.845, "b_ang": 3.845, "c_ang": 3.845, "alpha": 90.0, "beta": 90.0, "gamma": 90.0}, "bulk_modulus_at_fixed_shape_and_sites_GPa": 377, "atoms": [{"element": "Ir", "neighbours_ang": "12 Ir at 2.719", "bader_charge_e": 0.0}]}, "run_times": ["r²SCAN relaxation of the perfect crystal, in the DFT code (1 atoms): 14 s on 8 vCPUs (AMD EPYC).", "a search of paths of slip on the learned potential PET-MAD (6 atoms): 35 s on 16 vCPUs (AMD EPYC).", "r²SCAN single points of the perfect crystal, in the DFT code (10 atoms): 282 s on 8 vCPUs (AMD EPYC).", "r²SCAN relaxations and single points along a slip, in the DFT code, in which at least one calculation stopped for want of memory, 3 runs (10 atoms): 730 to 2,762 s each on 16 vCPUs (AMD EPYC).", "PBEsol search for the perfect crystal's volume, in the DFT code (1 atoms): 5 s on 8 vCPUs (AMD EPYC).", "PBEsol single points on r²SCAN's structures, in the DFT code (10 atoms): 166 s on 16 vCPUs (AMD EPYC).", "RPBE search for the perfect crystal's volume, in the DFT code (1 atoms): 4 s on 8 vCPUs (AMD EPYC).", "RPBE single points on r²SCAN's structures, in the DFT code (10 atoms): 163 s on 16 vCPUs (AMD EPYC).", "LDA search for the perfect crystal's volume, in the DFT code (1 atoms): 4 s on 8 vCPUs (AMD EPYC).", "LDA single points on r²SCAN's structures, in the DFT code (10 atoms): 151 s on 16 vCPUs (AMD EPYC)."]}